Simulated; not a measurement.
{"property": "segregation of a dopant, solute or vacancy to a planar fault", "host": "GaAs", "host_structure": "zinc-blende", "fault": "antiphase boundary on (1 1 0)", "guest": "As on a site of Ga, neutral", "series": ["Guests on sites of Ga at the antiphase boundary on (1 1 0) in zinc-blende GaAs"], "definition": "A segregation energy is that of the cell with the guest at a site, less that with it at the reference, 9.1 Å from the fault's middle. A negative one means that the fault binds the guest. The two elements change places across the boundary, so that as built like atoms bond, as many of each. As the clean fault relaxed, its two sides moved 0.3 Å sideways from the ideal structure's. The record is for this charge alone, which needn't be the stable one.", "method": "r²SCAN in VASP 6.6.1, with plane waves and PAW, in a fixed periodic cell of 216 sites, in which the faults lie 18 Å apart and the guest 11.3 Å from its images. The learned potential PET-MAD, which knows no charge, relaxed 20 starts, with the guest or its neighbours pushed off each site. r²SCAN relaxed every atom, from each ideal site, and from six pushes of the guest or a neighbour, shaken and without symmetry. It took the PAW files Ga and As, and our own optimiser moved the atoms. Any Bader charges are critic2's, on VASP's grid, and any moments are within the PAW spheres. The plane waves had a cutoff of 350 eV, with Gaussian smearing of 0.01 eV, and energies are taken to zero width. The k-mesh was 2×2×1, shifted off Γ. Each final structure was run with and without spin, unless it had closed shells and a gap of over 0.4 eV, and the lower state kept. HSE06 and PBEsol repeated the main sites as single points on r²SCAN's structures, at 350 and 350 eV. The structures were scaled by 1.002 for PBEsol, which brings the pure host to that functional's own volume. HSE06 began from r²SCAN's spin, at the one k-point (¼, ¼, ¼) and with a coarser grid for the orbitals, and its energies add r²SCAN's change from those to its own mesh and grid. There is no spin–orbit coupling, and no vibration or temperature. Neighbours are listed out to 3.00 Å, or to 1.22 times the nearest one's distance if that is more. The clean fault's and the perfect crystal's values are from smaller cells, with their own meshes and cutoffs.", "known_errors": "No segregation energy has been checked against a measurement. Wider or longer cells moved ten guests' energies by 0.003 eV (3%) on average, and at most by 0.019. A search with about three times the starts, and harder shakes, changed one of 32 cases drawn at random by over 0.01 eV: an interstitial H, by 0.08. None of those guests had a lone pair. Any checks and tests that are quoted were made in another program, our DFT code, on like cells. On 33 cases in semiconductors, the two programs' segregation energies differed on average by 0.005 eV (2%) in r²SCAN and 0.004 (2%) in HSE06, and at most by 0.04 of 1.5 eV.", "doubts": ["Some of these results are doubtful; see the notes after them."], "segregation_energy_on_the_site_nearest_the_fault's_middle_eV": {"r2SCAN": -0.335, "HSE06": -0.415, "PBEsol": -0.267}, "agreement": "The methods agree on the sign. They span 0.148, or 44% of their mean size.", "sites": [{"height_ang": -0.95, "segregation_energy_eV": {"r2SCAN": -0.335, "HSE06": -0.415, "PBEsol": -0.267}, "r2SCAN": {"without_the_guest": {"neighbours_ang": "1 Ga at 2.415, 1 As at 2.460, 2 As at 2.480"}, "neighbours_ang": "1 As at 2.441, 1 As at 2.453, 1 Ga at 2.472", "move_off_the_site_ang": 1.28, "bader_charge_e": -0.2, "gap_on_a_mesh_that_misses_the_band_edges_eV": 1.25}}, {"height_ang": -3.02, "segregation_energy_eV": {"r2SCAN": -0.181, "HSE06": -0.178, "PBEsol": -0.165}, "r2SCAN": {"without_the_guest": {"neighbours_ang": "2 As at 2.452, 1 As at 2.465, 1 As at 2.487"}, "neighbours_ang": "2 As at 2.569, 1 As at 2.584, 1 As at 2.709", "move_off_the_site_ang": 0.02, "bader_charge_e": 0.2, "gap_on_a_mesh_that_misses_the_band_edges_eV": 0.93}}, {"height_ang": -5.05, "segregation_energy_eV": {"r2SCAN": -0.008}, "r2SCAN": {"without_the_guest": {"neighbours_ang": "1 As at 2.446, 1 As at 2.451, 2 As at 2.456"}, "neighbours_ang": "1 As at 2.589, 3 As at 2.602", "move_off_the_site_ang": 0.0, "bader_charge_e": 0.2, "gap_on_a_mesh_that_misses_the_band_edges_eV": 0.8}}, {"height_ang": -7.03, "segregation_energy_eV": {"r2SCAN": -0.084}, "r2SCAN": {"without_the_guest": {"neighbours_ang": "2 As at 2.455, 2 As at 2.462"}, "neighbours_ang": "2 As at 2.579, 1 As at 2.617, 1 As at 2.644", "move_off_the_site_ang": 0.03, "bader_charge_e": 0.2, "gap_on_a_mesh_that_misses_the_band_edges_eV": 0.92}}, {"height_ang": 9.05, "role": "the reference", "stands_at_eV": 0.0, "r2SCAN": {"without_the_guest": {"neighbours_ang": "4 As at 2.454"}, "neighbours_ang": "2 As at 2.599, 2 As at 2.603", "move_off_the_site_ang": 0.0, "bader_charge_e": 0.2, "gap_on_a_mesh_that_misses_the_band_edges_eV": 0.84}}], "relaxation_volume_at_the_reference_from_the_cell's_pressure_r2SCAN_ang3": 11.0, "clean_fault_r2SCAN": {"energy_mJ_per_m2": 497, "expansion_along_the_normal_ang": 0.044, "volume_for_each_site_ang3": 22.86}, "perfect_crystal_r2SCAN": {"space_group": "F-43m (216)", "unstrained_cell_to_which_the_indices_refer": {"a_ang": 5.672, "b_ang": 5.672, "c_ang": 5.672, "alpha": 90.0, "beta": 90.0, "gamma": 90.0}, "bulk_modulus_at_fixed_shape_and_sites_GPa": 74, "unstrained_gap_on_its_own_denser_mesh_eV": 0.98}, "structures_r2SCAN": {"about": "The atoms are those nearest the guest, in Å from it, with z along the fault's normal.", "cell_ang": [[0.0, 11.344, 0.0], [-12.032, 0.0, 0.0], [0.0, 0.0, 36.183]], "at_a_height_of_-0.95_ang": ["As 0.000 0.000 0.000", "As 1.079 -0.656 -2.090", "As -1.049 2.218 -0.016", "Ga 1.063 -0.879 2.051", "Ga -0.974 -2.035 -2.038", "Ga -3.027 0.696 0.068", "As -0.974 -2.323 2.113", "As 2.853 2.060 0.015", "Ga -2.949 -0.812 1.962", "As -2.957 -0.587 -2.041", "As -0.931 -3.531 -0.032", "As -0.889 3.444 2.096", "As 1.090 0.532 4.039", "Ga 3.142 -2.004 -1.976", "Ga 1.082 0.877 -4.035", "Ga -0.884 3.714 -2.046", "As 3.108 -2.237 2.047"], "at_the_reference": ["As 0.000 0.000 0.000", "As 2.111 -1.514 -0.001", "As -2.111 -1.515 0.000", "As 0.001 1.506 -2.123", "As 0.000 1.505 2.124", "Ga 4.025 0.002 0.000", "Ga -4.025 0.002 0.001", "Ga 0.002 -0.003 -4.039", "Ga 0.000 -0.003 4.041", "Ga 2.025 2.865 2.035", "Ga -2.025 2.865 -2.034", "Ga -2.026 2.865 2.035", "Ga 2.019 -2.868 2.037", "Ga 2.027 2.866 -2.035", "Ga -2.019 -2.868 -2.038", "Ga 2.022 -2.868 -2.039", "Ga -2.021 -2.868 2.038"]}, "notes_on_the_results": {"doubts": ["The two farthest sites differ by 0.084 eV, or 25% of the largest energy near the fault, so the reference is that uncertain."]}, "run_times": ["r²SCAN relaxation of the perfect crystal, in VASP (2 atoms): 119 s on 16 vCPUs (AMD EPYC).", "a search of a boundary's structures on the learned potential PET-MAD (36 atoms): 44 s on 16 vCPUs (AMD EPYC).", "r²SCAN relaxation of a fault, with single points of it and of the perfect crystal, in VASP (36 atoms): 2,932 s on 32 vCPUs (AMD EPYC).", "a search of a guest's sites and forms on the learned potential PET-MAD (216 atoms): 130 s on 16 vCPUs (AMD EPYC).", "r²SCAN runs of the wide cell without a guest, in VASP, 2 runs (216 atoms): 512 to 3,442 s each on 32 vCPUs (Intel Xeon).", "r²SCAN relaxation and single point of a guest at one site, in VASP, 35 runs (216 atoms): 1,990 to 5,986 s each on 32 vCPUs (AMD EPYC, Intel Xeon).", "HSE06 single points on r²SCAN's structures, in VASP, 3 runs (216 atoms): 2,717 to 4,453 s each on 32 vCPUs (AMD EPYC).", "PBEsol search for the perfect crystal's volume, in VASP (2 atoms): 22 s on 16 vCPUs (Intel Xeon).", "PBEsol single points on r²SCAN's structures, in VASP, 3 runs (216 atoms): 266 to 410 s each on 32 vCPUs (AMD EPYC)."]}